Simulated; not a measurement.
{"formula": "MnPd8Au2", "space_group": "C2/m", "property": "magnetic ground state among collinear orders", "method": {"name": "r²SCAN", "program": "dft", "known_error": "On metals of V to Ni other than oxides and halides in our tests, it told rightly whether a magnet has a net moment or is an antiferromagnet in 82 of 96, made strong magnets' net moments 14% too large on average, and gave moments to 13 of 22 that have no magnetic order. Its competing phases and elements may have used any of our builds. Put on one zero, their energies agreed within 0.13 meV per atom in nine of ten, but about one magnetic run in fifty ended in another state."}, "notes": ["The moments are spins alone, and a site's is that within a sphere whose radius is about 0.4 of its atom's shortest bond.", "A label such as Pd1 counts that element's sites, in the structure's order.", "The values with spin–orbit coupling rest on a further run, with no atom moved and the spins started along c. All the others leave it out.", "Moments that are too large can reverse the polarisation's sign, as they do in iron.", "In our tests r²SCAN made most magnetic metals' net moments too large, a few by over half. A weak moment can be several times too large, and even a large one may not be real."], "caution": "Some of these results are doubtful; see the notes after them.", "structure": {"cell": {"a": 14.225, "b": 3.946, "c": 6.256, "beta": 105.55}, "sites": [["Mn", "2a", 0, 0, 0], ["Pd", "4i", 0.0882, 0, 0.4464], ["Pd", "4i", 0.1787, 0, 0.9097], ["Pd", "4i", 0.3675, 0, 0.8262], ["Pd", "4i", 0.4563, 0, 0.2714], ["Au", "4i", 0.2745, 0, 0.3612]], "relaxed_in": "r²SCAN", "starting_structure": "a guess, made by putting other elements into another crystal's structure, and relaxing or resizing it with learned potentials"}, "values": {"magnetic_order": "ferromagnetic", "kind_of_order_is_decided_in_this_method": true, "net_moment_μB_per_formula_unit": 6.29, "magnetisation_T": 0.43, "site_moments_μB": {"Mn": 4.2, "Pd1": 0.22, "Pd2": 0.24, "Pd3": 0.25, "Pd4": 0.29, "Au": 0.04}, "spin_polarisation_at_fermi_level_percent": -48, "with_spin_orbit": {"sizes_of_spin_moments_μB": {"Mn": 4.2, "Pd": 0.23}, "net_spin_moment_μB_per_formula_unit": 6.15}, "without_it_on_the_same_k_points": {"sizes_of_spin_moments_μB": {"Mn": 4.2, "Pd": 0.25}, "net_spin_moment_μB_per_formula_unit": 6.31}, "list_of_orders": [{"order": "parallel spins", "energy_meV_per_magnetic_atom": 0}, {"order": "spins opposed in none of the Mn–Mn pairs at 3.95 Å, none at 6.26 Å and all at 7.38 Å", "energy_meV_per_magnetic_atom": 10.7}, {"order": "spins opposed in none of the Mn–Mn pairs at 3.95 Å, half at 6.26 Å and none at 7.38 Å", "energy_meV_per_magnetic_atom": 14.1}, {"order": "spins opposed in none of the Mn–Mn pairs at 3.95 Å, all at 6.26 Å and all at 7.38 Å", "energy_meV_per_magnetic_atom": 19.4}, {"order": "spins opposed in all of the Mn–Mn pairs at 3.95 Å, all at 6.26 Å and half at 7.38 Å", "energy_meV_per_magnetic_atom": 40}]}, "ground_state": {"method": "r²SCAN", "program": "dft", "energy_above_hull_meV_per_atom": 2}, "notes_on_the_results": {"notes": ["By their coarse meshes of k-points, the list's energies can be several meV off.", "The polarisation is averaged over about 0.1 eV, and is negative since it favours the minority spin.", "This is the lowest state found from seven collinear starts. The list's distances and energies, per Mn, are from rougher runs with fewer k-points, on the structure relaxed from parallel spins. With the two compared states relaxed and with the full k-points, the best other state lies 6.8 meV per Mn higher. The list leaves out further states, from +24 up."]}}